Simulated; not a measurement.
{"formula": "CaTcF6", "space_group": "R-3", "property": "effective masses", "method": {"name": "r²SCAN without spin–orbit coupling or phonons, as the bare bands' conductivity masses, averaged over each edge's carriers at 300 K", "program": "The DFT code and BoltzTraP2 26.3.1"}, "notes": ["A carrier's mass is the harmonic mean over directions.", "The distance to the next band is the least at one k-point, among the states within 0.1 eV of the edge.", "The moments are held in their order, which a real crystal may have lost at 300 K. Another order, even of nearly the same energy, can halve or double a heavy mass.", "Values are capped at 50 mₑ. A heavier mass is only rough, and the interpolation's noise can make it far too light.", "The remaining notes are on the crystal's structure and ground state.", "r²SCAN can choose the wrong magnetic order, or give one to a crystal that really has none."], "caution": "Some of these results are doubtful; see the notes after them.", "structure": {"cell": {"a": 5.49, "c": 14.711}, "sites": [["Ca", "3a", 0, 0, 0], ["Tc", "3b", 0, 0, 0.5], ["F", "18f", 0.0279, 0.4018, 0.2434]], "relaxed_in": "r²SCAN", "starting_structure": "a guess, made by putting other elements into another crystal's structure, and relaxing or resizing it with learned potentials"}, "values": {"electron_mass_mₑ": "over 50", "electron_masses_by_direction_mₑ": {"in the ab plane": "over 50", "along c": "over 50"}, "electron_density_of_states_mass_mₑ": 42, "effective_density_of_conduction_states_at_300_K_per_cm3": 6.8e+21, "distance_to_the_next_conduction_band_of_its_spin_eV": 0.0, "hole_mass_mₑ": 38, "hole_masses_by_direction_mₑ": {"in the ab plane": 26, "along c": "over 50"}, "hole_density_of_states_mass_mₑ": 34, "effective_density_of_valence_states_at_300_K_per_cm3": 4.9e+21, "distance_to_the_next_valence_band_of_its_spin_eV": 0.0}, "ground_state": {"method": "r²SCAN", "program": "dft", "energy_above_hull_meV_per_atom": 0, "magnetic_order": "antiferromagnetic"}, "notes_on_the_results": {"notes": ["Electrons: 78 mₑ in the ab plane and over 2500 along c, with a harmonic mean of 110. Their density-of-states mass, with all bands and valleys, is 42.0 mₑ. At the edge's own wavevector, the next band of its spin lies 0.06 eV higher. Among the states within 0.1 eV of the edge, that vertical distance falls to zero.", "Holes: 25.6 mₑ in the ab plane and over 1000 along c, with a harmonic mean of 37.9. Their density-of-states mass, with all bands and valleys, is 33.5 mₑ. At the edge's own wavevector, the next band of its spin lies 0.03 eV lower. Among the states within 0.1 eV of the edge, that vertical distance falls to zero.", "The magnetic cell is twice as large as the crystal's primitive cell. That folds the bands, so the next band can be the same one, brought from another wavevector.", "The remaining notes are on the crystal's structure and ground state.", "Without a U, the gap in r²SCAN of a compound with moments on an open d shell can be several times too narrow."], "on_the_method": {"known_error": "We have no test on magnets or on bands as narrow as its electrons' and holes', whose masses depend strongly on the functional, and whose real carriers often hop as small polarons."}}, "run_times": {"this_property": ["r²SCAN single point with band energies, 4 runs (16 atoms, 196 k-points, spin-polarised): from 15 s (bands at 42 k-points) to 85 s (bands at 320 k-points) on 16 vCPUs (Intel Xeon), summing to 2.9 min.", "BoltzTraP2, band interpolation and Boltzmann transport (16 atoms, 12 bands, 60 irreducible k-points): 6 s on 4 vCPUs (AMD EPYC).", "Together these used 47 vCPU-minutes."]}}